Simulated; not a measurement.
{"formula": "NaTaS6", "space_group": "Cc", "property": "Bader charges", "method": {"name": "r²SCAN, with Bader's analysis of the density", "program": "our DFT code", "known_error": "In our tests on over 100 crystals, our DFT code's and VASP's mean charges of an element differed by 0.01 e in the median, and by about 0.3 e at most, in perchlorates, where our DFT code's match a calculation with all the electrons."}, "notes": ["A Bader charge is not an oxidation state: in a salt it's usually smaller, and in an alloy it also counts how the atoms share the space.", "Our own script averages the atoms' charges, and gives any maximum of the density on a bond between two like atoms of a non-metal or metalloid to those atoms.", "The values leave out spin–orbit coupling.", "The remaining notes are on the crystal's structure and ground state.", "The gap in r²SCAN is typically 20 to 30% too narrow, by our tests."], "values": {"mean_charges_e": {"Na": 0.88, "Ta": 2.08, "S": -0.49}, "mean_basin_volumes_Å3": {"Na": 10.1, "Ta": 11.5, "S": 25.1}}, "structure": {"cell": {"a": 7.593, "b": 12.772, "c": 7.19, "beta": 97.61}, "sites": [["Na", "4a", 0, 0.1679, 0], ["Ta", "4a", 0.0108, 0.4858, 0.2502], ["S", "4a", 0.1074, 0.3625, 0.5162], ["S", "4a", 0.1588, 0.39, 0.0064], ["S", "4a", 0.2612, 0.0253, 0.4677], ["S", "4a", 0.314, 0.14, 0.28], ["S", "4a", 0.3348, 0.4707, 0.1974], ["S", "4a", 0.404, 0.1945, 0.8235]], "relaxed_in": "r²SCAN", "starting_structure": "a guess, made by putting other elements into another crystal's structure, and relaxing or resizing it with learned potentials"}, "ground_state": {"method": "r²SCAN", "program": "our DFT code", "energy_above_hull_meV_per_atom": 10, "magnetic_order": "none"}, "run_times": {"this_property": ["Our DFT code, r²SCAN single point with Bader charges (16 atoms, 120 k-points): 19 s on 16 vCPUs (Intel Xeon)."]}}